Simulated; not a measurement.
{"series": "Adsorption of HBr on GaN(10-10)", "what_changes": "how the surface is ended", "about": "These values are gathered from the members' own records, and the series may have further members that aren't given here. A pair of members is compared in the methods that have both. The methods disagree on it if two put it in opposite orders, each by more than any stated margin, and it's otherwise too close to tell if one is within that margin. Signs are counted likewise. A percentage is null where the mean size is within the margin. Agreement between methods doesn't show that they're right.", "quantities": [{"quantity": "adsorption energy, in eV", "methods_and_checks": ["Plane-wave PAW DFT, with one adsorbate in a periodic slab's cell. A learned potential proposed the poses, r²SCAN+rVV10 relaxed the best, and the other functionals took its lowest structure, which they relaxed again on metals and left as it was elsewhere, so another form may be lower in them. Each value is for the lowest structure found in which the adsorbate stays whole, counted from the clean slab and the free adsorbate, and is negative for binding. A member that reacted in every start, or in effect in its lowest structure, is missing. Reactions weren't searched for and no barrier was calculated, so a member with no remark on a lower product may be only metastable too. Members can also differ in their cell, as each one's coverage shows, and unlike surfaces in their slab's thickness and in how fully they're ended."], "members": [{"member": "bare GaN(10-10)", "note": "1.0 per nm²; Br bonded to the surface's Ga at 2.71 Å; the search also met a lower product of a reaction, at -3.30 eV in r²SCAN+rVV10; its class is unchecked against measurements", "r²SCAN+rVV10": -0.64, "rev-vdW-DF2": -0.56, "RPBE-D3": -0.54, "HSE06-D3": -0.68, "ωB97M-V": -0.62}, {"member": "GaN(10-10), with one F on each top Ga and one H on each top N", "note": "1.0 per nm²; hydrogen-bonded; its class is unchecked against measurements", "r²SCAN+rVV10": -0.49, "rev-vdW-DF2": -0.4, "RPBE-D3": -0.44, "HSE06-D3": -0.51, "ωB97M-V": -0.48}, {"member": "GaN(10-10), with one NH₂ on each top Ga and one H on each top N", "note": "1.0 per nm²; no bond to the surface; the search also met a lower product of a reaction, at -1.81 eV in r²SCAN+rVV10; its class is unchecked against measurements", "r²SCAN+rVV10": -0.27, "rev-vdW-DF2": -0.23, "RPBE-D3": -0.27, "HSE06-D3": -0.3, "ωB97M-V": -0.26}, {"member": "GaN(10-10), with one OH on each top Ga and one H on each top N", "note": "1.0 per nm²; hydrogen-bonded; the search also met a lower product of a reaction, at -1.10 eV in r²SCAN+rVV10; its class is unchecked against measurements", "r²SCAN+rVV10": -0.32, "rev-vdW-DF2": -0.26, "RPBE-D3": -0.28, "HSE06-D3": -0.33, "ωB97M-V": -0.32}], "agreement": {"margin": 0.05, "all methods": {"on_each_member's_sign": {"agree": 4, "disagree": 0}, "on_each_pair's_order": {"agree": 5, "disagree": 0, "too_close_to_tell": 1}}, "rev-vdW-DF2 against r²SCAN+rVV10": {"on_each_member's_sign": {"agree": 4, "disagree": 0}, "on_each_pair's_order": {"agree": 5, "disagree": 0, "too_close_to_tell": 1}, "mean_difference": 0.0675, "mean_absolute_difference_as_percent_of_the_mean_size": 15.7, "mean_absolute_difference_in_changes_between_members_as_percent_of_their_mean_size": 13.3}, "RPBE-D3 against r²SCAN+rVV10": {"on_each_member's_sign": {"agree": 4, "disagree": 0}, "on_each_pair's_order": {"agree": 5, "disagree": 0, "too_close_to_tell": 1}, "mean_difference": 0.0475, "mean_absolute_difference_as_percent_of_the_mean_size": 11.0, "mean_absolute_difference_in_changes_between_members_as_percent_of_their_mean_size": 24.2}, "HSE06-D3 against r²SCAN+rVV10": {"on_each_member's_sign": {"agree": 4, "disagree": 0}, "on_each_pair's_order": {"agree": 5, "disagree": 0, "too_close_to_tell": 1}, "mean_difference": -0.025, "mean_absolute_difference_as_percent_of_the_mean_size": 5.8, "mean_absolute_difference_in_changes_between_members_as_percent_of_their_mean_size": 7.8}, "ωB97M-V against r²SCAN+rVV10": {"on_each_member's_sign": {"agree": 4, "disagree": 0}, "on_each_pair's_order": {"agree": 5, "disagree": 0, "too_close_to_tell": 1}, "mean_difference": 0.01, "mean_absolute_difference_as_percent_of_the_mean_size": 2.3, "mean_absolute_difference_in_changes_between_members_as_percent_of_their_mean_size": 4.7}}}]}